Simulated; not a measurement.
{"formula": "Cs3SnS3", "space_group": "C2/c", "property": "Bader charges", "method": {"name": "r²SCAN+rVV10, with Bader's analysis of the density", "program": "our DFT code", "known_error": "In our tests on over 100 crystals, our DFT code's and VASP's mean charges of an element differed by 0.01 e in the median, and by about 0.3 e at most, in perchlorates, where our DFT code's match a calculation with all the electrons."}, "notes": ["A Bader charge is not an oxidation state: in a salt it's usually smaller, and in an alloy it also counts how the atoms share the space.", "Our own script averages the atoms' charges, and gives any maximum of the density on a bond between two like atoms of a non-metal or metalloid to those atoms.", "The values leave out spin–orbit coupling.", "The remaining notes are on the crystal's structure and ground state.", "The gap in r²SCAN+rVV10 is typically 20 to 30% too narrow, by our tests."], "caution": "The crystal's structure or ground state is in some doubt; see the notes after the results.", "values": {"mean_charges_e": {"Cs": 0.8, "Sn": 1.13, "S": -1.18}, "mean_basin_volumes_Å3": {"Cs": 38.1, "Sn": 21.5, "S": 37.4}}, "structure": {"cell": {"a": 16.356, "b": 13.026, "c": 9.387, "beta": 97.01}, "sites": [["Cs", "4e", 0, 0.078, 0.25], ["Cs", "4e", 0, 0.4039, 0.25], ["Cs", "8f", 0.0976, 0.3081, 0.6285], ["Cs", "8f", 0.216, 0.0317, 0.6725], ["Sn", "8f", 0.1709, 0.2596, 0.047], ["S", "8f", 0.0801, 0.1349, 0.9252], ["S", "8f", 0.1196, 0.4297, 0.9808], ["S", "8f", 0.1793, 0.2316, 0.3031]], "relaxed_in": "r²SCAN+rVV10", "starting_structure": "a guess, made by putting other elements into another crystal's structure, and relaxing or resizing it with learned potentials"}, "ground_state": {"method": "r²SCAN+rVV10", "program": "our DFT code", "energy_above_hull_meV_per_atom": 0, "magnetic_order": "none"}, "notes_on_the_results": {"notes": ["The remaining notes are on the crystal's structure and ground state.", "The crystal's relaxation moved far from the starting structure."]}, "run_times": {"this_property": ["Our DFT code, r²SCAN+rVV10 single point with Bader charges (28 atoms, 48 k-points): 14 s on 16 vCPUs (AMD EPYC)."]}}